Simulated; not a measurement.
{"material": "amorphous Si₅₈Al₂₃Mg₁₉ oxide", "family": "silicate, aluminate and oxynitride glasses", "design": {"Al": 23, "Mg": 19, "Sr": 0, "La": 0, "Y": 0, "Sc": 0, "Ta": 0, "Ti": 0, "nitrogen": 0}, "nominal_atomic_percent": {"Si": 21.52, "Al": 8.53, "Mg": 7.05, "O": 62.89}, "method": "One small cell of this glass, which a learned potential quenched from the melt. r²SCAN in the DFT code relaxed the atoms without spin, in a cell whose volume the potential had set, and HSE06 was run on the result. A gap lies between a cell's highest filled and lowest empty levels at Γ, so tail and defect states count. The formation energy is from the elements' crystals and O₂ and N₂ molecules, with no correction. The quench is many orders of magnitude faster than any real melt's, and the glass has no hydrogen or pores, so a deposited film may be denser or lighter. This composition may crystallise or unmix when it is really melted.", "check_against_measurements": "None of these values has been checked against measurements.", "atoms_in_the_cell": {"Al": 8, "Mg": 5, "O": 51, "Si": 17}, "shows_crystalline_order": false, "formation_energy_ev_per_atom": -2.964, "r2scan_gap_ev": 4.325, "hse06_gap_ev": 5.45, "relaxation": {"converged": true, "steps": 7, "energy_change_ev": -0.064, "largest_force_left_ev_per_angstrom": 0.009}, "structure_from_the_learned_potential": {"cubic_cell_side_angstrom": 10.31, "positions_angstrom": {"Al": [[5.015, 9.523, 7.075], [9.995, 7.062, 2.363], [2.805, 3.487, 8.313], [1.735, 2.707, 4.659], [3.188, 4.857, 5.452], [7.556, 1.374, 8.056], [2.106, 5.514, 3.048], [6.047, 6.511, 5.828]], "Mg": [[6.309, 3.992, 4.85], [0.859, 4.551, 0.191], [9.721, 0.685, 5.453], [8.174, 8.958, 7.024], [10.252, 7.595, 9.626]], "O": [[6.69, 10.261, 7.331], [1.735, 4.403, 4.357], [5.583, 9.219, 1.523], [2.909, 2.317, 1.193], [8.172, 1.295, 4.641], [10.299, 8.355, 1.167], [6.651, 6.885, 4.231], [7.955, 2.516, 1.544], [9.261, 1.295, 7.39], [7.355, 5.07, 6.133], [4.891, 5.16, 5.597], [3.35, 2.907, 5.392], [0.823, 5.783, 1.869], [4.175, 2.604, 7.766], [6.124, 2.364, 3.294], [7.648, 5.493, 8.712], [2.043, 8.696, 5.364], [4.096, 0.752, 2.789], [3.722, 7.801, 0.267], [8.332, 6.704, 2.148], [9.477, 3.996, 7.341], [4.109, 9.428, 8.57], [3.958, 8.585, 3.472], [4.078, 0.399, 6.175], [5.676, 6.629, 1.765], [2.948, 6.449, 4.434], [3.377, 4.752, 2.154], [1.622, 1.576, 3.404], [6.868, 4.626, 2.894], [1.296, 2.648, 8.226], [3.021, 4.211, 9.9], [0.652, 6.809, 6.546], [5.36, 3.439, 0.984], [8.648, 8.002, 8.719], [6.088, 10.104, 4.042], [9.756, 9.094, 5.875], [7.085, 3.033, 7.833], [10.029, 0.636, 0.746], [2.052, 10.109, 1.579], [1.483, 9.094, 9.627], [2.461, 4.928, 7.156], [2.678, 7.338, 8.15], [4.639, 8.011, 5.958], [0.219, 7.392, 3.967], [6.754, 7.471, 7.168], [6.232, 7.563, 9.749], [0.746, 5.92, 9.067], [5.854, 2.134, 5.631], [9.897, 3.16, 0.011], [0.53, 2.252, 5.791], [7.948, 1.191, 9.709]], "Si": [[3.034, 8.478, 9.248], [7.882, 4.376, 7.509], [6.92, 6.302, 2.771], [3.73, 3.718, 0.993], [5.296, 7.808, 0.735], [6.612, 3.235, 2.015], [0.552, 7.995, 5.407], [8.986, 1.912, 0.375], [10.295, 2.587, 7.317], [4.351, 1.956, 6.321], [6.629, 1.272, 4.414], [1.593, 6.228, 7.733], [2.639, 1.14, 2.256], [0.76, 9.734, 0.728], [3.416, 7.98, 4.852], [7.311, 7.078, 8.671], [4.951, 9.72, 2.936]]}}, "structure_relaxed_by_dft": {"cubic_cell_side_angstrom": 10.31, "positions_angstrom": {"Al": [[5.017, 9.524, 7.07], [9.991, 7.043, 2.365], [2.832, 3.503, 8.33], [1.742, 2.714, 4.672], [3.192, 4.864, 5.453], [7.552, 1.372, 8.07], [2.103, 5.503, 3.049], [6.068, 6.499, 5.812]], "Mg": [[6.292, 3.985, 4.837], [0.81, 4.509, 0.166], [9.717, 0.7, 5.484], [8.179, 8.959, 7.029], [10.25, 7.604, 9.619]], "O": [[6.695, 10.26, 7.314], [1.729, 4.421, 4.387], [5.586, 9.212, 1.514], [2.865, 2.313, 1.163], [8.173, 1.312, 4.658], [0.007, 8.343, 1.172], [6.65, 6.877, 4.202], [7.934, 2.468, 1.562], [9.269, 1.311, 7.419], [7.345, 5.064, 6.125], [4.894, 5.163, 5.583], [3.359, 2.916, 5.397], [0.822, 5.761, 1.865], [4.195, 2.614, 7.78], [6.116, 2.409, 3.343], [7.673, 5.503, 8.696], [2.038, 8.695, 5.345], [4.12, 0.78, 2.754], [3.724, 7.803, 0.253], [8.326, 6.696, 2.105], [9.48, 3.998, 7.321], [4.117, 9.434, 8.57], [3.964, 8.61, 3.468], [4.072, 0.407, 6.186], [5.664, 6.621, 1.741], [2.964, 6.462, 4.418], [3.383, 4.697, 2.196], [1.638, 1.592, 3.405], [6.872, 4.628, 2.861], [1.306, 2.699, 8.253], [3.034, 4.232, 9.922], [0.644, 6.813, 6.552], [5.353, 3.397, 0.992], [8.646, 8.007, 8.71], [6.099, 10.127, 4.018], [9.76, 9.095, 5.871], [7.112, 3.034, 7.857], [10.042, 0.641, 0.758], [2.057, 10.089, 1.614], [1.486, 9.106, 9.638], [2.478, 4.947, 7.167], [2.659, 7.353, 8.147], [4.628, 8.019, 5.956], [0.203, 7.383, 3.972], [6.754, 7.478, 7.155], [6.238, 7.576, 9.735], [0.725, 5.914, 9.066], [5.863, 2.131, 5.666], [9.825, 3.142, 10.289], [0.558, 2.239, 5.817], [7.917, 1.127, 9.724]], "Si": [[3.036, 8.491, 9.24], [7.888, 4.376, 7.499], [6.913, 6.292, 2.739], [3.732, 3.695, 1.0], [5.298, 7.812, 0.717], [6.607, 3.217, 2.02], [0.552, 7.992, 5.409], [8.952, 1.882, 0.372], [10.306, 2.598, 7.337], [4.353, 1.962, 6.328], [6.635, 1.288, 4.431], [1.58, 6.224, 7.736], [2.641, 1.143, 2.249], [0.763, 9.73, 0.751], [3.42, 7.991, 4.842], [7.318, 7.078, 8.653], [4.966, 9.738, 2.918]]}}, "run_times": ["a learned potential's quench at 7 K/ps in LAMMPS, 4 melts to a run, 4 runs (399 atoms): 3,526 to 3,599 s each on 4 vCPUs (AMD EPYC).", "a learned potential's quench of 6 small cells in LAMMPS (78 atoms): 188 s on 4 vCPUs (AMD EPYC).", "r²SCAN relaxation, 6 runs (78 to 81 atoms): 26 to 82 s each on 16 vCPUs (Intel Xeon).", "r²SCAN single point, 6 runs (78 to 81 atoms): 6 to 16 s each on 16 vCPUs (Intel Xeon).", "HSE06 single point, 6 runs (78 to 81 atoms): 19 to 39 s each on 16 vCPUs (Intel Xeon)."]}